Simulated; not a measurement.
{"formula": "RaSiH6", "space_group": "R-3m", "property": "effective masses", "method": {"name": "r²SCAN without spin–orbit coupling or phonons, as the bare bands' conductivity masses, averaged over each edge's carriers at 300 K", "program": "The DFT code and BoltzTraP2 26.3.1", "known_error": "In our tests against HSE06 with spin–orbit coupling, r²SCAN's mean masses were 8% off for the electrons of 12 semiconductors and 13% off for the holes of nine, which were mostly too light."}, "notes": ["A carrier's mass is the harmonic mean over directions.", "The distance to the next band is the least at one k-point, among the states within 0.1 eV of the edge.", "Coordinates of k are in the reciprocal axes of the conventional cell.", "The remaining notes are on the crystal's structure and ground state.", "Nearly all the compounds of Ra from which the hull is built are copies of like elements' compounds, so a missing competing phase is likelier than usual.", "The gap in r²SCAN is typically 20 to 30% too narrow, by our tests."], "values": {"electron_mass_mₑ": 0.33, "electron_masses_by_direction_mₑ": {"in the ab plane": 0.27, "along c": 0.57}, "electron_density_of_states_mass_mₑ": 0.34, "effective_density_of_conduction_states_at_300_K_per_cm3": 5e+18, "conduction_bottom_at": "Γ", "distance_to_the_next_conduction_band_eV": 2.26, "hole_mass_mₑ": 0.95, "hole_masses_by_direction_mₑ": {"in the ab plane": 0.93, "along c": 0.98}, "hole_density_of_states_mass_mₑ": 2.0, "effective_density_of_valence_states_at_300_K_per_cm3": 6.9e+19, "valence_top_at": "zone-boundary point k = (0.5, 0, 0.5)", "distance_to_the_next_valence_band_eV": 0.38}, "structure": {"cell": {"a": 7.004, "c": 6.771}, "sites": [["Ra", "3a", 0, 0, 0], ["Si", "3b", 0, 0, 0.5], ["H", "18h", 0.1055, 0.8945, 0.6405]], "relaxed_in": "r²SCAN", "starting_structure": "a guess, made by putting other elements into another crystal's structure, with its cell estimated from like compounds, by learned potentials and a fit to DFT's volumes"}, "ground_state": {"method": "r²SCAN", "program": "dft", "energy_above_hull_meV_per_atom": 0, "magnetic_order": "none"}, "run_times": {"this_property": ["r²SCAN single point with band energies, 4 runs (8 atoms, 100 k-points): from 6 s (bands at 234 k-points) to 11 s (bands at 238 k-points) on 4 vCPUs, summing to 30 s.", "r²SCAN single point with band energies, 2 runs (8 atoms, 100 k-points, bands at 320 k-points): 3 to 4 s each on 16 vCPUs.", "BoltzTraP2, band interpolation and Boltzmann transport (8 atoms, 3 bands, 564 irreducible k-points): 22 s on 4 vCPUs (AMD EPYC).", "Together these used 5.3 vCPU-minutes."]}}